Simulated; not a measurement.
{"formula": "CsCePo2", "space_group": "R-3m", "property": "effective masses", "method": {"name": "r²SCAN+rVV10 without spin–orbit coupling or phonons, as the bare bands' conductivity masses, averaged over each edge's carriers at 300 K", "program": "The DFT code and BoltzTraP2 26.3.1"}, "notes": ["A carrier's mass is the harmonic mean over directions.", "The distance to the next band is the least at one k-point, among the states within 0.1 eV of the edge.", "The masses are averaged over magnetic domains.", "Spin–orbit coupling on its heavy atoms can change the masses markedly.", "The moments are held in their order, which a real crystal may have lost at 300 K. Another order, even of nearly the same energy, can halve or double a heavy mass.", "Values are capped at 50 mₑ. A heavier mass is only rough, and the interpolation's noise can make it far too light.", "The remaining notes are on the crystal's structure and ground state.", "Nearly all the compounds of Po from which the hull is built are copies of like elements' compounds, so a missing competing phase is likelier than usual.", "r²SCAN leaves the 4f electron of trivalent Ce at the Fermi level, which can make an insulator a metal. A partly filled 4f shell has several states in r²SCAN, and a calculation can end in one that is up to 0.1 eV per atom above the lowest.", "The ground state leaves out spin–orbit coupling, which may narrow or close its gap.", "r²SCAN+rVV10 can choose the wrong magnetic order, or give one to a crystal that really has none."], "caution": "Some of these results are doubtful; see the notes after them.", "structure": {"cell": {"a": 4.779, "c": 27.061}, "sites": [["Cs", "3a", 0, 0, 0], ["Ce", "3b", 0, 0, 0.5], ["Po", "6c", 0, 0, 0.2332]], "relaxed_in": "r²SCAN+rVV10", "starting_structure": "a guess, made by putting other elements into another crystal's structure, with its cell estimated from like compounds, by learned potentials and a fit to DFT's volumes"}, "values": {"electron_mass_mₑ": 20, "electron_masses_by_direction_mₑ": {"in the ab plane": 14, "along c": "over 50"}, "electron_density_of_states_mass_mₑ": 22, "effective_density_of_conduction_states_at_300_K_per_cm3": 2.5e+21, "distance_to_the_next_conduction_band_of_its_spin_eV": 0.0, "hole_mass_mₑ": "over 50", "hole_masses_by_direction_mₑ": {"in the ab plane": "over 50", "along c": "over 50"}, "hole_density_of_states_mass_mₑ": 26, "effective_density_of_valence_states_at_300_K_per_cm3": 3.4e+21, "distance_to_the_next_valence_band_of_its_spin_eV": 0.51}, "ground_state": {"method": "r²SCAN+rVV10", "program": "dft", "energy_above_hull_meV_per_atom": 0, "magnetic_order": "antiferromagnetic", "kind_of_order_is_decided_in_this_method": false}, "notes_on_the_results": {"notes": ["Electrons: 13.7 mₑ in the ab plane and 500 along c, with a harmonic mean of 20.2. Their density-of-states mass, with all bands and valleys, is 21.7 mₑ. At the edge's own wavevector, the next band of its spin lies 0.01 eV higher. Among the states within 0.1 eV of the edge, that vertical distance falls to zero.", "Holes: 180 mₑ in the ab plane and 17000 along c, with a harmonic mean of 270. Their density-of-states mass, with all bands and valleys, is 26.4 mₑ. At the edge's own wavevector, the next band of its spin lies 1.20 eV lower. Among the states within 0.1 eV of the edge, that vertical distance falls to about 0.51 eV.", "HSE06 puts a band edge in another valley, so the masses may differ from these.", "The gap of these bands, 1.02 eV, is well under HSE06's, 1.95, so their edges may be other states than the real ones, or have other shapes.", "The conduction band may be cerium's 4f, which r²SCAN misplaces.", "The magnetic cell is twice as large as the crystal's primitive cell. That folds the bands, so the next band can be the same one, brought from another wavevector.", "The remaining notes are on the crystal's structure and ground state.", "Three compounds that might be among its lowest competing phases, Cs₃Ce₁₁Po₁₈ (structure by analogy, space group C2/m, with 32 atoms in its primitive cell), CsCe₃Po₅ (structure by analogy, space group Pnma, with 36 atoms in its primitive cell) and Ce₁₀Po₁₉ (structure by analogy, space group P4_2/n, with 58 atoms in its primitive cell), went uncalculated, so the energy above the hull may be too low.", "The magnetic order is undecided, since the states that were compared may fill their orbitals differently.", "Beside the open 4f shell of trivalent Ce, the gap in r²SCAN+rVV10 usually opens at the 4f levels, and one of this size was typically a third of HSE06's in our tests."], "on_the_method": {"known_error": "We have no test on magnets or on bands as narrow as its electrons' and holes', whose masses depend strongly on the functional, and whose real carriers often hop as small polarons."}}, "run_times": {"this_property": ["r²SCAN+rVV10 single point with band energies, 6 runs (8 atoms, 120 k-points, spin-polarised): from 3.6 min (bands at 1 k-point) to 5.9 min (bands at 195 k-points) on 16 vCPUs (Intel Xeon), summing to 30 min.", "BoltzTraP2, band interpolation and Boltzmann transport (8 atoms, 12 bands, 358 irreducible k-points): 5 s on 4 vCPUs (AMD EPYC).", "Together these used 7.9 vCPU-hours."]}}